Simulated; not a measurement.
{"formula": "Sr2SnSe2S2", "space_group": "P2_1/m", "property": "band gap", "method": {"name": "HSE06, without phonons or spin–orbit coupling, but for the values that name the coupling", "program": "dft", "known_error": "In our tests on 150 semiconductors to which it gave 1 to 4 eV, HSE06 missed the measured gap by 0.3 eV on average, and was up to about 1 eV too narrow in ionic ones."}, "notes": ["The change that spin–orbit coupling makes to the gap is from HSE06 made self-consistent with it."], "caution": "The crystal's structure or ground state is in some doubt; see the notes after the results.", "structure": {"cell": {"a": 7.109, "b": 6.882, "c": 8.317, "beta": 107.14}, "sites": [["Sr", "2e", 0.2206, 0.25, 0.0589], ["Sr", "2e", 0.2201, 0.25, 0.5516], ["Sn", "2e", 0.7567, 0.25, 0.1888], ["Se", "2e", 0.5773, 0.25, 0.4035], ["Se", "2e", 0.5699, 0.25, 0.8848], ["S", "4f", 0.005, 0.4923, 0.7508]], "relaxed_in": "r²SCAN+rVV10", "starting_structure": "a guess, made by putting other elements into a known structure and scaling its cell"}, "values": {"band_gap_eV": 2.36, "gap_type": "direct", "valence_top_at": "Γ", "conduction_bottom_at": "Γ", "least_direct_gap_eV": 2.36, "band_gap_with_spin_orbit_eV": 2.34, "least_direct_gap_with_spin_orbit_eV": 2.34}, "ground_state": {"method": "r²SCAN+rVV10", "program": "dft", "energy_above_hull_meV_per_atom": 40, "band_gap_eV": 1.87, "band_gap_with_spin_orbit_eV": 1.85, "magnetic_order": "none"}, "notes_on_the_results": {"notes": ["The remaining notes are on the crystal's structure and ground state.", "The crystal's relaxation moved far from the starting structure."]}, "run_times": {"this_property": ["HSE06 single point with band energies (14 atoms, 24 k-points, bands at 3 k-points): 29 s on 16 vCPUs (AMD EPYC).", "HSE06 single point (14 atoms, 12 k-points): 13 s on 16 vCPUs (AMD EPYC).", "HSE06+SOC single point (14 atoms, 12 k-points): 79 s on 16 vCPUs (AMD EPYC).", "Together these used 32 vCPU-minutes."]}}